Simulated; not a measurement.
{"series": "Selective deposition: Hf(NEtMe)₄ [tetrakis(ethylmethylamido)hafnium] on a layer of each inhibitor on amorphous HfO₂ with 6.7 OH per nm²", "what_changes": "the inhibitor", "about": "These values are gathered from the members' own records, and the series may have further members that aren't given here. A pair of members is compared in the methods that have both. The methods disagree on it if two put it in opposite orders, each by more than any stated margin, and it's otherwise too close to tell if one is within that margin. Signs are counted likewise. A percentage is null where the mean size is within the margin. Agreement between methods doesn't show that they're right.", "quantities": [{"quantity": "the whole precursor's adsorption energy on the full layer, in eV", "methods_and_checks": ["Plane-wave PAW DFT on slabs in the DFT code. Learned potentials proposed the structures, r²SCAN+rVV10 converged them, and any other method is a single point on those. Energies have no zero-point terms. Each member has the fastest of its searched reactions, by transition-state theory at 250 °C and 10 Pa, so the sort can change along the series. A product can fall back until its by-product leaves, or until a further step uses it up, which is assumed to take a second. An H atom that splits off an arriving molecule on a metal is assumed not to return. The layer is one packing in a small periodic cell, on an ideal slab, and a missing molecule repeats in every cell. A real layer has a range of gaps, and boundaries and dirt, and can spread aside to make room. A co-reactant can also change it, as by hydrolysing a silane's remaining ligands. So these numbers don't say whether a real film grows. No barrier in a layer has been checked against a measurement. Forty cases on layers were searched again, from another seed and with twice the effort. In r²SCAN+rVV10, 76 bound states moved by 0.06 eV on average (5% of the binding), and three were lower by 0.2 to 0.9 eV. 126 reactions' tops moved by 0.15 eV (13% of their mean distance from the gas's level): 12 were lower by 0.2 to 1.3 eV, and 14 higher by 0.2 to 1.0. So the fastest rate at 250 °C moved over a hundredfold on 17 of 75 faces. Both searches share their potentials and their rules for sites, and can miss the same path. These are calculated steps on ideal slabs, and no forecast of whether or where a film grows, even where the methods agree. A rule that we built on such steps called 22 of 50 published cases of selective deposition rightly (44%), where always saying “no selectivity” gets 25."], "members": [{"member": "AcOH [acetic acid]", "r²SCAN+rVV10": -0.99, "rev-vdW-DF2": -0.86, "optB88-vdW": -1.29, "HSE06-D3(BJ)": -1.0, "ωB97M-V": -1.13}, {"member": "BuSH [butanethiol]", "r²SCAN+rVV10": -0.85, "rev-vdW-DF2": -0.77, "optB88-vdW": -1.19, "HSE06-D3(BJ)": -0.9, "ωB97M-V": -0.98}, {"member": "EtOH [ethanol]", "r²SCAN+rVV10": -0.94, "rev-vdW-DF2": -0.84, "optB88-vdW": -1.29, "HSE06-D3(BJ)": -1.02, "ωB97M-V": -1.08}, {"member": "Hacac [acetylacetone (enol)]", "r²SCAN+rVV10": -0.76, "rev-vdW-DF2": -0.69, "optB88-vdW": -1.08, "HSE06-D3(BJ)": -0.83, "ωB97M-V": -0.87}, {"member": "SiMe₂(NMe₂)₂ [bis(dimethylamino)dimethylsilane]", "r²SCAN+rVV10": -1.03, "rev-vdW-DF2": -0.85, "optB88-vdW": -1.33, "HSE06-D3(BJ)": -1.14, "ωB97M-V": -1.18}, {"member": "SiMe₃(NMe₂) [(dimethylamino)trimethylsilane]", "r²SCAN+rVV10": -0.97, "rev-vdW-DF2": -0.81, "optB88-vdW": -1.31, "HSE06-D3(BJ)": -1.08, "ωB97M-V": -1.13}, {"member": "aniline", "r²SCAN+rVV10": -0.83, "rev-vdW-DF2": -0.74, "optB88-vdW": -1.13, "HSE06-D3(BJ)": -0.89, "ωB97M-V": -0.96}]}, {"quantity": "the whole precursor's adsorption energy on the layer with one molecule missing, in eV", "methods_and_checks": ["Plane-wave PAW DFT on slabs in the DFT code. Learned potentials proposed the structures, r²SCAN+rVV10 converged them, and any other method is a single point on those. Energies have no zero-point terms. Each member has the fastest of its searched reactions, by transition-state theory at 250 °C and 10 Pa, so the sort can change along the series. A product can fall back until its by-product leaves, or until a further step uses it up, which is assumed to take a second. An H atom that splits off an arriving molecule on a metal is assumed not to return. The layer is one packing in a small periodic cell, on an ideal slab, and a missing molecule repeats in every cell. A real layer has a range of gaps, and boundaries and dirt, and can spread aside to make room. A co-reactant can also change it, as by hydrolysing a silane's remaining ligands. So these numbers don't say whether a real film grows. No barrier in a layer has been checked against a measurement. Forty cases on layers were searched again, from another seed and with twice the effort. In r²SCAN+rVV10, 76 bound states moved by 0.06 eV on average (5% of the binding), and three were lower by 0.2 to 0.9 eV. 126 reactions' tops moved by 0.15 eV (13% of their mean distance from the gas's level): 12 were lower by 0.2 to 1.3 eV, and 14 higher by 0.2 to 1.0. So the fastest rate at 250 °C moved over a hundredfold on 17 of 75 faces. Both searches share their potentials and their rules for sites, and can miss the same path. These are calculated steps on ideal slabs, and no forecast of whether or where a film grows, even where the methods agree. A rule that we built on such steps called 22 of 50 published cases of selective deposition rightly (44%), where always saying “no selectivity” gets 25."], "members": [{"member": "AcOH [acetic acid]", "r²SCAN+rVV10": -0.9, "rev-vdW-DF2": -0.66, "optB88-vdW": -1.15, "HSE06-D3(BJ)": -0.86, "ωB97M-V": -1.13}, {"member": "BuSH [butanethiol]", "r²SCAN+rVV10": -1.14, "rev-vdW-DF2": -1.02, "optB88-vdW": -1.5, "HSE06-D3(BJ)": -1.24, "ωB97M-V": -1.32}, {"member": "EtOH [ethanol]", "r²SCAN+rVV10": -0.98, "rev-vdW-DF2": -0.85, "optB88-vdW": -1.32, "HSE06-D3(BJ)": -1.08, "ωB97M-V": -1.14}, {"member": "Hacac [acetylacetone (enol)]", "r²SCAN+rVV10": -0.97, "rev-vdW-DF2": -0.8, "optB88-vdW": -1.33, "HSE06-D3(BJ)": -1.03, "ωB97M-V": -1.13}, {"member": "SiMe₂(NMe₂)₂ [bis(dimethylamino)dimethylsilane]", "r²SCAN+rVV10": -1.51, "rev-vdW-DF2": -1.26, "optB88-vdW": -1.85, "HSE06-D3(BJ)": -1.75, "ωB97M-V": -1.63}, {"member": "SiMe₃(NMe₂) [(dimethylamino)trimethylsilane]", "r²SCAN+rVV10": -1.21, "rev-vdW-DF2": -1.02, "optB88-vdW": -1.57, "HSE06-D3(BJ)": -1.41, "ωB97M-V": -1.4}, {"member": "aniline", "r²SCAN+rVV10": -0.98, "rev-vdW-DF2": -0.79, "optB88-vdW": -1.29, "HSE06-D3(BJ)": -1.03, "ωB97M-V": -1.17}]}, {"quantity": "the energy of the fastest reaction's top on the layer with one molecule missing, from the reactants, in eV", "methods_and_checks": ["Plane-wave PAW DFT on slabs in the DFT code. Learned potentials proposed the structures, r²SCAN+rVV10 converged them, and any other method is a single point on those. Energies have no zero-point terms. Each member has the fastest of its searched reactions, by transition-state theory at 250 °C and 10 Pa, so the sort can change along the series. A product can fall back until its by-product leaves, or until a further step uses it up, which is assumed to take a second. An H atom that splits off an arriving molecule on a metal is assumed not to return. The layer is one packing in a small periodic cell, on an ideal slab, and a missing molecule repeats in every cell. A real layer has a range of gaps, and boundaries and dirt, and can spread aside to make room. A co-reactant can also change it, as by hydrolysing a silane's remaining ligands. So these numbers don't say whether a real film grows. No barrier in a layer has been checked against a measurement. Forty cases on layers were searched again, from another seed and with twice the effort. In r²SCAN+rVV10, 76 bound states moved by 0.06 eV on average (5% of the binding), and three were lower by 0.2 to 0.9 eV. 126 reactions' tops moved by 0.15 eV (13% of their mean distance from the gas's level): 12 were lower by 0.2 to 1.3 eV, and 14 higher by 0.2 to 1.0. So the fastest rate at 250 °C moved over a hundredfold on 17 of 75 faces. Both searches share their potentials and their rules for sites, and can miss the same path. These are calculated steps on ideal slabs, and no forecast of whether or where a film grows, even where the methods agree. A rule that we built on such steps called 22 of 50 published cases of selective deposition rightly (44%), where always saying “no selectivity” gets 25."], "members": [{"member": "AcOH [acetic acid]", "note": "Hf(NEtMe)₄ → HfC₁₂H₃₂N₄(H)*, with what it took from the face in brackets.", "r²SCAN+rVV10": -0.12, "rev-vdW-DF2": 0.27, "optB88-vdW": -0.28, "HSE06-D3(BJ)": 0.1, "ωB97M-V": -0.34}, {"member": "BuSH [butanethiol]", "note": "O–H* + Hf(NEtMe)₄ → O–Hf(NEtMe)₃* + HNEtMe.", "r²SCAN+rVV10": -0.99, "rev-vdW-DF2": -0.75, "optB88-vdW": -1.26, "HSE06-D3(BJ)": -1.03, "ωB97M-V": -1.14}, {"member": "EtOH [ethanol]", "note": "Hf(NEtMe)₄ → HfC₁₂H₃₂N₄(H)*, with what it took from the face in brackets. Its product has a HfC₁₂H₃₃N₄ with no bond to the face or the layer. Whether that would stay wasn't calculated. Somewhere on its path other bonds changed too, or an inhibitor was pushed up.", "r²SCAN+rVV10": -0.27, "rev-vdW-DF2": -0.1, "optB88-vdW": -0.62, "ωB97M-V": -0.34}, {"member": "Hacac [acetylacetone (enol)]", "note": "O–H* + Hf(NEtMe)₄ → O–Hf(NEtMe)₃* + HNEtMe. Somewhere on its path other bonds changed too, or an inhibitor was pushed up.", "r²SCAN+rVV10": 0.58, "rev-vdW-DF2": 1.05, "optB88-vdW": 0.36, "HSE06-D3(BJ)": 0.69, "ωB97M-V": 0.27}, {"member": "SiMe₂(NMe₂)₂ [bis(dimethylamino)dimethylsilane]", "note": "O–H* + Hf(NEtMe)₄ → O–Hf(NEtMe)₃* + HNEtMe, where the product has changes beyond this equation (1 more N–H bond formed with the surface's H). Somewhere on its path other bonds changed too, or an inhibitor was pushed up.", "r²SCAN+rVV10": -1.47, "rev-vdW-DF2": -1.06, "optB88-vdW": -1.69, "HSE06-D3(BJ)": -1.62, "ωB97M-V": -1.56}, {"member": "SiMe₃(NMe₂) [(dimethylamino)trimethylsilane]", "note": "O–H* + Hf(NEtMe)₄ → O–Hf(NEtMe)₃* + HNEtMe.", "r²SCAN+rVV10": -0.68, "rev-vdW-DF2": -0.12, "optB88-vdW": -0.76, "HSE06-D3(BJ)": -0.74, "ωB97M-V": -0.9}, {"member": "aniline", "note": "O–H* + Hf(NEtMe)₄ → O–Hf(NEtMe)₃* + HNEtMe. Somewhere on its path other bonds changed too, or an inhibitor was pushed up.", "r²SCAN+rVV10": 0.3, "rev-vdW-DF2": 0.25, "optB88-vdW": -0.33, "HSE06-D3(BJ)": 0.29, "ωB97M-V": 0.29}]}, {"quantity": "the energy of the fastest reaction's top on the full layer, from the reactants, in eV", "methods_and_checks": ["Plane-wave PAW DFT on slabs in the DFT code. Learned potentials proposed the structures, r²SCAN+rVV10 converged them, and any other method is a single point on those. Energies have no zero-point terms. Each member has the fastest of its searched reactions, by transition-state theory at 250 °C and 10 Pa, so the sort can change along the series. A product can fall back until its by-product leaves, or until a further step uses it up, which is assumed to take a second. An H atom that splits off an arriving molecule on a metal is assumed not to return. The layer is one packing in a small periodic cell, on an ideal slab, and a missing molecule repeats in every cell. A real layer has a range of gaps, and boundaries and dirt, and can spread aside to make room. A co-reactant can also change it, as by hydrolysing a silane's remaining ligands. So these numbers don't say whether a real film grows. No barrier in a layer has been checked against a measurement. Forty cases on layers were searched again, from another seed and with twice the effort. In r²SCAN+rVV10, 76 bound states moved by 0.06 eV on average (5% of the binding), and three were lower by 0.2 to 0.9 eV. 126 reactions' tops moved by 0.15 eV (13% of their mean distance from the gas's level): 12 were lower by 0.2 to 1.3 eV, and 14 higher by 0.2 to 1.0. So the fastest rate at 250 °C moved over a hundredfold on 17 of 75 faces. Both searches share their potentials and their rules for sites, and can miss the same path. These are calculated steps on ideal slabs, and no forecast of whether or where a film grows, even where the methods agree. A rule that we built on such steps called 22 of 50 published cases of selective deposition rightly (44%), where always saying “no selectivity” gets 25."], "members": [{"member": "BuSH [butanethiol]", "note": "Hf(NEtMe)₄ → HfC₁₂H₃₂N₄(H)*, with what it took from the face in brackets. Its top is a constrained structure, and no saddle. Somewhere on its path other bonds changed too, or an inhibitor was pushed up.", "r²SCAN+rVV10": -0.35, "rev-vdW-DF2": -0.03, "optB88-vdW": -0.57, "HSE06-D3(BJ)": -0.3, "ωB97M-V": -0.7}, {"member": "EtOH [ethanol]", "note": "[C₂H₅O]* + Hf(NEtMe)₄ → NEtMe* + [C₂H₅O]Hf(NEtMe)₃, where the inhibitor's group is in square brackets. Its top is a constrained structure, and no saddle.", "r²SCAN+rVV10": 1.95, "rev-vdW-DF2": 2.22, "optB88-vdW": 1.69, "HSE06-D3(BJ)": 2.1, "ωB97M-V": 1.58}, {"member": "Hacac [acetylacetone (enol)]", "note": "O–H* + Hf(NEtMe)₄ → O–Hf(NEtMe)₃* + HNEtMe. Somewhere on its path other bonds changed too, or an inhibitor was pushed up.", "rev-vdW-DF2": 1.39, "optB88-vdW": 0.9, "HSE06-D3(BJ)": 1.31, "ωB97M-V": 1.07}, {"member": "SiMe₂(NMe₂)₂ [bis(dimethylamino)dimethylsilane]", "note": "Hf(NEtMe)₄ → HfC₁₂H₃₂N₄(H)*, with what it took from the face in brackets. Its product has a HfC₁₂H₃₃N₄ with no bond to the face or the layer. Whether that would stay wasn't calculated.", "r²SCAN+rVV10": -0.48, "rev-vdW-DF2": -0.22, "optB88-vdW": -0.78, "HSE06-D3(BJ)": -0.55, "ωB97M-V": -0.64}, {"member": "SiMe₃(NMe₂) [(dimethylamino)trimethylsilane]", "note": "O–H* + Hf(NEtMe)₄ → O–Hf(NEtMe)₃* + HNEtMe. Its top is a constrained structure, and no saddle. Somewhere on its path other bonds changed too, or an inhibitor was pushed up.", "r²SCAN+rVV10": 0.68, "rev-vdW-DF2": 0.79, "optB88-vdW": 0.24, "HSE06-D3(BJ)": 0.6, "ωB97M-V": 0.58}, {"member": "aniline", "note": "O–H* + Hf(NEtMe)₄ → O–Hf(NEtMe)₃* + HNEtMe. Somewhere on its path other bonds changed too, or an inhibitor was pushed up.", "r²SCAN+rVV10": 1.39, "rev-vdW-DF2": 1.55, "optB88-vdW": 0.97, "HSE06-D3(BJ)": 1.57, "ωB97M-V": 1.17}]}]}